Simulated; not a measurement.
{"series": "Competing phases: a (hkl) superlattice of rutile TiO₂ and SnO₂, with 3 and 3 planes of cations in turn, stress-free", "what_changes": "the layers' plane", "about": "These values are gathered from the members' own records, and the series may have further members that aren't given here. A pair of members is compared in the methods that have both. The methods disagree on it if two put it in opposite orders, each by more than any stated margin, and it's otherwise too close to tell if one is within that margin. Signs are counted likewise. A percentage is null where the mean size is within the margin. Agreement between methods doesn't show that they're right.", "quantities": [{"quantity": "its energy over the compounds into which it could split, in meV per formula unit", "methods_and_checks": ["DFT in VASP at 0 K, in small ordered cells, from structures that the learned potential PET-MAD proposed. Each functional has its own relaxations, but for HSE06, which is on the r²SCAN+rVV10 structures. For such cells it has no check against measurements."], "members": [{"member": "(001)", "r²SCAN+rVV10": 77.7, "PBEsol": 80.6, "LDA": 87.2, "HSE06": 79.6}, {"member": "(100)", "r²SCAN+rVV10": 67.8, "PBEsol": 69.8, "LDA": 78.1, "HSE06": 67.0}], "agreement": {"margin": 1.5, "all methods": {"on_each_member's_sign": {"agree": 2, "disagree": 0}, "on_each_pair's_order": {"agree": 1, "disagree": 0}}, "PBEsol against r²SCAN+rVV10": {"on_each_member's_sign": {"agree": 2, "disagree": 0}, "on_each_pair's_order": {"agree": 1, "disagree": 0}, "mean_difference": 2.45, "mean_absolute_difference_as_percent_of_the_mean_size": 3.4, "mean_absolute_difference_in_changes_between_members_as_percent_of_their_mean_size": 9.1}, "LDA against r²SCAN+rVV10": {"on_each_member's_sign": {"agree": 2, "disagree": 0}, "on_each_pair's_order": {"agree": 1, "disagree": 0}, "mean_difference": 9.9, "mean_absolute_difference_as_percent_of_the_mean_size": 13.6, "mean_absolute_difference_in_changes_between_members_as_percent_of_their_mean_size": 8.1}, "HSE06 against r²SCAN+rVV10": {"on_each_member's_sign": {"agree": 2, "disagree": 0}, "on_each_pair's_order": {"agree": 1, "disagree": 0}, "mean_difference": 0.55, "mean_absolute_difference_as_percent_of_the_mean_size": 1.9, "mean_absolute_difference_in_changes_between_members_as_percent_of_their_mean_size": 27.3}}}]}